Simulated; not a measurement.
{"material": "P2₁3 RhSi(100) on Aea2 Si₂CN₄(100)", "family": "metals on semiconductors and insulators", "design": {"substrate": "Si2CN4", "film": "RhSi", "fit": 1}, "method": "One abrupt interface between two stoichiometric slabs in vacuum, at 0 K, with the film strained to the substrate. Indices are on the axes of each space group's standard setting. Each crystal was relaxed beforehand in r²SCAN+rVV10 in VASP. The learned potential PET-MAD ranked its faces and endings, and with D3 chose the arrangement, and but for magnetic metals and some other magnets set the film's thinning and inner displacements and each slab's far face, which DFT holds as they are. r²SCAN+rVV10 in our DFT code (PAW, 480 eV, dipole correction) relaxed up to 6 Å on each side of the interface, and the same atoms of each slab alone, for up to three pairs of endings. The values are those of the pair with the highest work of separation less the cost of its two cuts, which is the potential's less what the bare slabs gain in DFT. Band edges are those of the unstrained bulk crystals in HSE06, plus any spin–orbit shift from r²SCAN in VASP, lined up by the atoms' potentials in each slab's middle, and followed to the interface along any field there.", "check_against_measurements": {"summary": "The barriers were compared with published measurements on 249 pairs, whatever face was measured and with a pair's two barriers related by its measured gap, and were 0.45 eV off for electrons and 0.53 for holes (root mean square), with the largest misses on wide gaps. Their differences between two substrates under one metal beat predicting none, though for electrons only narrowly without the gaps of over 5 eV, but those between two metals on one substrate didn't: they were 0.44 eV off against 0.38, though 70% of those measured at 0.2 eV or more had the right sign. The works were compared with those of 62 pairs, mostly from liquid drops on ceramics or glass and then raised by 28% (the median by which the solid metals' calculated surface energies exceed their liquids' measured surface tensions), and were 0.76 J/m² too high on average, most of all on nitrides, SiC and diamond, and their differences were worse than predicting none (1.04 against 0.54 J/m²). The dipole is unchecked. Where two metals' barriers were calculated to differ by 0.65 eV or more, the measured difference was typically a third of that, so a ranking of metals is the calculation's, and may not hold in real contacts. The 25 electron barriers that were calculated at 0.6 eV or less, with 1.5 eV or more for holes, were 0.5 eV too low on average. About a fifth of the library was added after this comparison: most of its magnets, ordered alloys and semimetals, every crystal of over 24 atoms, and those with Pr, Nd or a noble gas. Eleven electron barriers with those metals, seven of them Cr's, were then 0.77 eV off, or 0.43 without Cr on BN, which was 2.2 eV too low. Three more were stopped unfinished.", "properties": {"electron barrier": {"bar": "missed, with an error in a change of substrate of 0.63 eV, against a bar of 0.40 and 1.31 for predicting no change", "least_change_taken_as_resolved": "0.65 eV"}, "hole barrier": {"bar": "missed, with an error in a change of substrate of 0.80 eV, against a bar of 0.40 and 1.71 for predicting no change", "least_change_taken_as_resolved": "0.8 eV"}}, "failed": {"a barrier's change between two metals on one substrate": "an error of 0.44 eV, against a bar of 0.40 and 0.38 for predicting no change", "work of separation": "an error in a change of 1.04 J/m², against a bar of 0.45 and 0.54 for predicting no change"}}, "known_limit": "Against measurements of liquid metals on crystals with a gap, this method's works of separation did worse than predicting no change. They are those of ideal, clean faces, and can be many times the measured ones, above all on diamond, SiC and nitrides. Our DFT code often warns that a k-mesh, which is shifted off Γ, lacks the crystal's symmetry. For 107 bulk crystals with that warning, the HSE06 gaps were within 0.1 eV of VASP's. Its effect on the slabs is untested.", "warnings": ["Nothing tests how far the two crystals would react in time, or whether this interface could be grown. Other faces, endings or oxygen contents can give very different values."], "substrate": {"formula": "Si2CN4", "space_group": "Aea2", "lattice_lengths_A": [5.447, 13.937, 4.835], "face": "(100)", "cells_in_the_ending": 1, "outer_planes_before_relaxing": "SiN, CN₂ at 0.7 Å, SiN at 1.3 Å, SiN at 2.8 Å", "on_the_relaxed_bare_face": "each element's outermost atom lies at a depth of 0.0 Å for N, 0.4 Å for C and 0.5 Å for Si", "hse06_gap_eV": 5.77, "r2scan_rvv10_gap_without_spin_orbit_coupling_eV": 4.9, "spin_orbit_coupling_included": false, "bare_ionisation_energy_eV": 7.69, "bare_electron_affinity_eV": 1.92}, "film": {"formula": "RhSi", "space_group": "P2_13", "lattice_lengths_A": [4.678, 4.678, 4.678], "face": "(100)", "cells_in_the_ending": 1, "outer_planes_before_relaxing": "RhSi, RhSi at 0.9 Å, RhSi at 2.3 Å", "on_the_relaxed_bare_face": "each element's outermost atom lies at a depth of 0.0 Å for Rh and 0.0 Å for Si", "note": "The lattice lengths are the unstrained crystal's, and the bare levels the strained film's.", "bare_work_function_eV": 4.53}, "fit": "3 cells of RhSi(100) on 2 of Si₂CN₄(100), with [010] along [001], in 67.4 Å² and 158 atoms; the film is strained by +3.4% and −0.7% in the plane and −0.6% along its normal", "values": {"electron_barrier_eV": 3.41, "hole_barrier_eV": 2.36, "work_of_separation_J_per_m2": 1.39, "shortest_distance_across_A": 1.76, "interface_dipole_eV": -0.79}, "standard_errors": {}, "definitions": {"electron_barrier_eV": "The substrate's conduction edge less the Fermi level.", "hole_barrier_eV": "The Fermi level less the substrate's valence edge.", "work_of_separation_J_per_m2": "The energy to part the interface into two relaxed slabs, with the film still strained.", "shortest_distance_across_A": "The shortest distance between an atom of the substrate and one of the film.", "interface_dipole_eV": "How far joining raises the film's levels against the substrate's, from where a common vacuum level puts them."}, "search": ["the learned potential PET-MAD, with D3's dispersion, relaxed 32 placings, and has a work of separation of 1.58 J/m² for this one", "Si₂CN₄ ends, before relaxing and in one cell of its face, in SiN, CN₂ at 0.7 Å, SiN at 1.3 Å, SiN at 2.8 Å", "RhSi ends, before relaxing and in one cell of its face, in RhSi, RhSi at 0.9 Å, RhSi at 2.3 Å", "RhSi is chiral, and the search may have laid it in either hand"], "other_endings": [], "bonding": "shortest distance across 1.76 Å (Si–N, the film's atom first); contacts within 1.17 times their covalent radii and 0.7 Å of both atoms' shortest: Si–N 3.0 per nm² at 1.76–1.93 Å, Rh–N 1.5 per nm² at 2.20 Å, Rh–Si 3.0 per nm² at 2.31–2.40 Å", "structure": {"cell_A": [[4.835, 0.0, 0.0], [0.0, 13.937, 0.0], [0.0, 0.0, 43.2]], "symbols": "N Si N C N Si N N Si N C N Si N N Si N C N Si N N Si N C N Si N N Si N C N Si N N Si N C N Si N N Si N C N Si N N Si N C N Si N N Si N C N Si N N Si N C N Si N N Si N C N Si N N Si N C N Si N N Si N C N Si N N Si N C N Si N Rh Si Si Rh Rh Si Si Rh Rh Si Si Rh Rh Si Si Rh Rh Si Si Rh Rh Si Si Rh Rh Si Si Rh Rh Si Si Rh Rh Si Si Rh Rh Si Si Rh Rh Si Si Rh Rh Si Si Rh Rh Si Si Rh Rh Si Si Rh Rh Si Si Rh", "substrate_atoms": 98, "positions_from_the_learned_potential_A": [[4.1, 2.68, 6.96], [2.61, 2.33, 7.46], [1.89, 0.84, 7.39], [2.13, 13.57, 7.42], [4.68, 5.42, 7.45], [4.81, 3.79, 7.98], [1.66, 3.5, 8.25], [4.1, 3.74, 9.59], [2.42, 4.1, 9.71], [2.15, 5.76, 9.9], [4.62, 13.9, 10.2], [4.61, 1.13, 10.48], [0.0, 2.79, 10.82], [1.67, 3.19, 10.98], [4.1, 3.17, 12.33], [2.42, 2.82, 12.49], [2.14, 1.2, 12.87], [2.18, 0.0, 13.01], [4.56, 5.77, 13.15], [0.01, 4.15, 13.54], [1.68, 3.8, 13.69], [4.1, 3.8, 15.06], [2.42, 4.15, 15.21], [2.14, 5.77, 15.59], [4.59, 0.0, 15.74], [4.56, 1.2, 15.88], [0.01, 2.82, 16.26], [1.68, 3.17, 16.42], [4.1, 3.17, 17.78], [2.42, 2.82, 17.93], [2.14, 1.2, 18.32], [2.18, 0.0, 18.46], [4.56, 5.77, 18.6], [0.01, 4.15, 18.98], [1.68, 3.8, 19.14], [4.11, 3.77, 20.5], [2.43, 4.09, 20.66], [2.18, 5.69, 21.12], [4.6, 13.84, 21.09], [4.58, 1.1, 21.01], [0.01, 2.67, 21.58], [1.69, 2.99, 21.77], [4.1, 2.83, 23.14], [2.45, 2.46, 23.21], [2.29, 0.7, 23.28], [2.27, 13.58, 23.82], [0.17, 5.4, 23.46], [0.06, 3.91, 24.28], [1.63, 3.17, 24.5], [1.68, 9.65, 6.96], [0.19, 9.3, 7.46], [4.3, 7.8, 7.39], [4.55, 6.6, 7.42], [2.27, 12.39, 7.45], [2.4, 10.76, 7.98], [4.08, 10.46, 8.25], [1.68, 10.71, 9.59], [0.0, 11.07, 9.71], [4.56, 12.73, 9.9], [2.2, 6.93, 10.2], [2.19, 8.1, 10.48], [2.42, 9.76, 10.82], [4.09, 10.16, 10.98], [1.68, 10.14, 12.33], [0.01, 9.78, 12.49], [4.56, 8.16, 12.87], [4.59, 6.97, 13.01], [2.14, 12.74, 13.15], [2.42, 11.12, 13.54], [4.1, 10.77, 13.69], [1.68, 10.77, 15.06], [0.01, 11.12, 15.21], [4.56, 12.74, 15.59], [2.18, 6.97, 15.74], [2.14, 8.16, 15.88], [2.42, 9.78, 16.26], [4.1, 10.14, 16.42], [1.68, 10.14, 17.78], [0.01, 9.78, 17.93], [4.56, 8.16, 18.32], [4.59, 6.97, 18.46], [2.14, 12.74, 18.6], [2.42, 11.12, 18.98], [4.1, 10.77, 19.14], [1.69, 10.74, 20.52], [0.0, 11.05, 20.67], [4.55, 12.64, 21.19], [2.2, 6.9, 21.16], [2.15, 8.1, 21.2], [2.42, 9.7, 21.68], [4.09, 10.02, 21.83], [1.65, 9.97, 23.24], [0.0, 9.49, 23.3], [4.7, 7.79, 23.34], [0.02, 6.6, 23.43], [2.23, 12.53, 24.51], [2.44, 10.65, 24.63], [4.07, 10.21, 24.61], [1.82, 5.82, 36.21], [4.15, 6.61, 36.24], [1.87, 8.14, 35.56], [4.26, 4.3, 35.46], [0.31, 6.68, 34.0], [2.75, 5.76, 34.05], [0.3, 4.31, 33.2], [2.76, 8.05, 33.17], [1.8, 5.7, 31.77], [4.27, 6.64, 31.74], [1.85, 8.08, 30.91], [4.23, 4.37, 30.89], [0.35, 6.7, 29.49], [2.74, 5.78, 29.44], [0.37, 4.31, 28.65], [2.71, 8.09, 28.6], [1.82, 5.75, 27.2], [4.29, 6.61, 27.09], [1.7, 8.06, 26.42], [4.21, 4.28, 26.46], [1.82, 1.17, 36.21], [4.15, 1.97, 36.24], [1.87, 3.49, 35.56], [4.26, 13.59, 35.46], [0.31, 2.03, 34.0], [2.75, 1.12, 34.05], [0.3, 13.6, 33.2], [2.76, 3.4, 33.17], [1.8, 1.05, 31.77], [4.27, 2.0, 31.74], [1.85, 3.43, 30.92], [4.23, 13.63, 30.86], [0.34, 2.03, 29.49], [2.73, 1.12, 29.44], [0.37, 13.61, 28.63], [2.74, 3.42, 28.67], [1.88, 1.15, 27.21], [4.33, 1.99, 27.08], [1.92, 3.47, 26.2], [4.29, 13.6, 26.52], [1.82, 10.47, 36.21], [4.15, 11.26, 36.24], [1.87, 12.78, 35.56], [4.26, 8.95, 35.46], [0.31, 11.32, 34.0], [2.75, 10.41, 34.05], [0.3, 8.96, 33.2], [2.76, 12.69, 33.17], [1.8, 10.34, 31.77], [4.27, 11.29, 31.74], [1.84, 12.71, 30.9], [4.21, 9.01, 30.88], [0.34, 11.26, 29.42], [2.7, 10.4, 29.45], [0.3, 8.96, 28.56], [2.7, 12.66, 28.62], [1.84, 10.47, 26.95], [4.34, 11.28, 27.1], [1.71, 12.83, 26.31], [4.22, 8.94, 26.36]], "relaxed_positions_A": [[4.1, 2.68, 6.96], [2.61, 2.33, 7.46], [1.89, 0.84, 7.39], [2.13, 13.57, 7.42], [4.68, 5.42, 7.45], [4.81, 3.79, 7.98], [1.66, 3.5, 8.25], [4.1, 3.74, 9.59], [2.42, 4.1, 9.71], [2.15, 5.76, 9.9], [4.62, 13.9, 10.2], [4.61, 1.13, 10.48], [0.0, 2.79, 10.82], [1.67, 3.19, 10.98], [4.1, 3.17, 12.33], [2.42, 2.82, 12.49], [2.14, 1.2, 12.87], [2.18, 0.0, 13.01], [4.56, 5.77, 13.15], [0.01, 4.15, 13.54], [1.68, 3.8, 13.69], [4.1, 3.8, 15.06], [2.42, 4.15, 15.21], [2.14, 5.77, 15.59], [4.59, 0.0, 15.74], [4.56, 1.2, 15.88], [0.01, 2.82, 16.26], [1.68, 3.17, 16.42], [4.1, 3.17, 17.78], [2.42, 2.82, 17.93], [2.14, 1.2, 18.32], [2.18, 0.0, 18.46], [4.56, 5.77, 18.6], [0.01, 4.15, 18.98], [1.68, 3.8, 19.14], [4.11, 3.77, 20.5], [2.43, 4.09, 20.66], [2.17, 5.7, 21.12], [4.58, 13.83, 21.09], [4.58, 1.1, 21.0], [0.02, 2.67, 21.59], [1.7, 2.99, 21.78], [4.11, 2.83, 23.15], [2.46, 2.47, 23.23], [2.22, 0.72, 23.3], [2.24, 13.58, 23.8], [0.14, 5.43, 23.48], [0.07, 3.91, 24.29], [1.66, 3.22, 24.5], [1.68, 9.65, 6.96], [0.19, 9.3, 7.46], [4.3, 7.8, 7.39], [4.55, 6.6, 7.42], [2.27, 12.39, 7.45], [2.4, 10.76, 7.98], [4.08, 10.46, 8.25], [1.68, 10.71, 9.59], [0.0, 11.07, 9.71], [4.56, 12.73, 9.9], [2.2, 6.93, 10.2], [2.19, 8.1, 10.48], [2.42, 9.76, 10.82], [4.09, 10.16, 10.98], [1.68, 10.14, 12.33], [0.01, 9.78, 12.49], [4.56, 8.16, 12.87], [4.59, 6.97, 13.01], [2.14, 12.74, 13.15], [2.42, 11.12, 13.54], [4.1, 10.77, 13.69], [1.68, 10.77, 15.06], [0.01, 11.12, 15.21], [4.56, 12.74, 15.59], [2.18, 6.97, 15.74], [2.14, 8.16, 15.88], [2.42, 9.78, 16.26], [4.1, 10.14, 16.42], [1.68, 10.14, 17.78], [0.01, 9.78, 17.93], [4.56, 8.16, 18.32], [4.59, 6.97, 18.46], [2.14, 12.74, 18.6], [2.42, 11.12, 18.98], [4.1, 10.77, 19.14], [1.68, 10.74, 20.52], [-0.0, 11.04, 20.68], [4.51, 12.63, 21.19], [2.17, 6.9, 21.16], [2.1, 8.1, 21.2], [2.41, 9.7, 21.69], [4.09, 9.99, 21.82], [1.64, 9.96, 23.24], [-0.02, 9.51, 23.31], [4.61, 7.81, 23.45], [-0.03, 6.62, 23.47], [2.2, 12.52, 24.47], [2.42, 10.68, 24.63], [4.05, 10.27, 24.6], [1.84, 5.83, 36.23], [4.17, 6.62, 36.25], [1.89, 8.14, 35.57], [4.28, 4.31, 35.47], [0.33, 6.68, 34.02], [2.77, 5.77, 34.07], [0.32, 4.32, 33.21], [2.78, 8.05, 33.19], [1.82, 5.7, 31.79], [4.29, 6.65, 31.76], [1.86, 8.09, 30.92], [4.25, 4.35, 30.91], [0.36, 6.68, 29.5], [2.76, 5.77, 29.44], [0.38, 4.31, 28.65], [2.75, 8.1, 28.62], [1.81, 5.74, 27.21], [4.28, 6.63, 27.15], [1.76, 8.06, 26.44], [4.18, 4.31, 26.44], [1.84, 1.18, 36.23], [4.17, 1.98, 36.25], [1.89, 3.5, 35.57], [4.28, 13.6, 35.47], [0.33, 2.04, 34.02], [2.77, 1.12, 34.07], [0.32, 13.61, 33.21], [2.78, 3.41, 33.19], [1.82, 1.06, 31.79], [4.29, 2.0, 31.76], [1.87, 3.44, 30.93], [4.24, 13.63, 30.88], [0.35, 2.04, 29.49], [2.74, 1.12, 29.44], [0.34, 13.61, 28.62], [2.75, 3.42, 28.66], [1.83, 1.14, 27.23], [4.32, 2.0, 27.02], [1.84, 3.45, 26.24], [4.24, 13.6, 26.5], [1.84, 10.47, 36.23], [4.17, 11.27, 36.25], [1.89, 12.79, 35.57], [4.28, 8.95, 35.47], [0.33, 11.33, 34.02], [2.77, 10.42, 34.07], [0.32, 8.96, 33.21], [2.78, 12.7, 33.19], [1.82, 10.35, 31.79], [4.29, 11.3, 31.76], [1.86, 12.72, 30.9], [4.24, 9.01, 30.9], [0.36, 11.27, 29.45], [2.72, 10.4, 29.45], [0.33, 8.95, 28.57], [2.72, 12.64, 28.59], [1.86, 10.46, 26.95], [4.4, 11.27, 27.08], [1.69, 12.83, 26.31], [4.29, 8.92, 26.32]], "largest_force_eV_per_A": 0.065}, "run_times": ["structure search with the learned potential PET-MAD and D3 (158 atoms): 486 s on 16 vCPUs (AMD EPYC).", "r²SCAN+rVV10 potentials and edges of a bulk crystal in our DFT code (14 atoms): 5 s on 16 vCPUs (AMD EPYC).", "HSE06 band edges of a bulk crystal in our DFT code (14 atoms): 16 s on 16 vCPUs (AMD EPYC).", "r²SCAN+rVV10 relaxation of a slab in our DFT code, 3 runs (60 to 158 atoms): 53 to 311 s each on 16 vCPUs (AMD EPYC, Intel Xeon).", "r²SCAN+rVV10 single point of a slab in our DFT code, 3 runs (60 to 158 atoms): 41 to 301 s each on 16 vCPUs (Intel Xeon)."]}